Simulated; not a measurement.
{"formula": "Ca5Pd6Sn6", "space_group": "Im-3m", "property": "Bader charges", "method": {"name": "r²SCAN, with Bader's analysis of the density", "program": "our DFT code", "known_error": "In our tests on over 100 crystals, our DFT code's and VASP's mean charges of an element differed by 0.01 e in the median, and by about 0.3 e at most, in perchlorates, where our DFT code's match a calculation with all the electrons."}, "notes": ["Sites are numbered by element in the order of the structure's list, and are given only where an element's atoms differ by 0.05 e or more.", "A Bader charge is not an oxidation state: in a salt it's usually smaller, and in an alloy it also counts how the atoms share the space.", "Our own script averages the atoms' charges, and gives any maximum of the density on a bond between two like atoms of a non-metal or metalloid to those atoms.", "Electrons between the atoms, as in an electride, count as an atom's unless the density has a maximum there.", "The values leave out spin–orbit coupling."], "structure": {"cell": {"a": 9.199}, "sites": [["Ca", "2a", 0, 0, 0], ["Ca", "8c", 0.25, 0.25, 0.25], ["Pd", "12d", 0.25, 0, 0.5], ["Sn", "12e", 0.3403, 0, 0]], "relaxed_in": "r²SCAN", "starting_structure": "a guess, made by putting other elements into another crystal's structure, and relaxing or resizing it with learned potentials"}, "values": {"mean_charges_e": {"Ca": 1.41, "Pd": -0.8, "Sn": -0.37}, "charges_of_unlike_sites_e": {"Ca1": 1.3, "Ca2": 1.43}, "mean_basin_volumes_Å3": {"Ca": 14.5, "Pd": 23.4, "Sn": 29.4}}, "ground_state": {"method": "r²SCAN", "program": "our DFT code", "energy_above_hull_meV_per_atom": 22, "magnetic_order": "none"}, "run_times": {"this_property": ["Our DFT code, r²SCAN single point with Bader charges (17 atoms, 7×7×7 k-mesh): 40 s on 4 vCPUs (Intel Xeon)."]}}